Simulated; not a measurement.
{"formula": "Y2TiS5", "space_group": "Pnma", "property": "effective masses", "method": {"name": "r²SCAN without spin–orbit coupling or phonons, as the bare bands' conductivity masses, averaged over each edge's carriers at 300 K", "program": "The DFT code and BoltzTraP2 26.3.1"}, "notes": ["A carrier's mass is the harmonic mean over directions.", "The distance to the next band is the least at one k-point, among the states within 0.1 eV of the edge.", "The remaining notes are on the crystal's structure and ground state.", "The gap in r²SCAN is typically 20 to 30% too narrow, by our tests."], "caution": "Some of these results are doubtful; see the notes after them.", "structure": {"cell": {"a": 11.322, "b": 7.63, "c": 7.165}, "sites": [["Y", "8d", 0.1779, 0.0024, 0.0298], ["Ti", "4c", 0.4938, 0.25, 0.0772], ["S", "4c", 0.2027, 0.25, 0.3208], ["S", "4c", 0.3183, 0.25, 0.8394], ["S", "4c", 0.4949, 0.25, 0.4426], ["S", "8d", 0.085, 0.0325, 0.6602]], "relaxed_in": "r²SCAN", "starting_structure": "a guess, made by putting other elements into a known structure and scaling its cell"}, "values": {"electron_mass_mₑ": 4.6, "electron_masses_by_direction_mₑ": {"along b": 2.9, "along a": 5.5, "along c": 8.2}, "electron_density_of_states_mass_mₑ": 5.4, "effective_density_of_conduction_states_at_300_K_per_cm3": 3.2e+20, "conduction_bottom_at": "Γ", "distance_to_the_next_conduction_band_eV": 0.0, "hole_mass_mₑ": 0.62, "hole_masses_by_direction_mₑ": {"along c": 0.44, "along b": 0.64, "along a": 0.96}, "hole_density_of_states_mass_mₑ": 0.6, "effective_density_of_valence_states_at_300_K_per_cm3": 1.2e+19, "valence_top_at": "Γ", "distance_to_the_next_valence_band_eV": 0.29}, "ground_state": {"method": "r²SCAN", "program": "dft", "energy_above_hull_meV_per_atom": 43, "magnetic_order": "none"}, "notes_on_the_results": {"on_the_method": {"known_error": "We have no test on bands as narrow as its electrons', whose masses depend strongly on the functional, and whose real carriers often hop as small polarons, while in our tests the holes' masses of nine semiconductors were 13% off HSE06's."}}, "run_times": {"this_property": ["r²SCAN single point with band energies, 6 runs (32 atoms, 18 k-points): from 14 s (bands at 24 k-points) to 68 s (bands at 320 k-points) on 16 vCPUs (AMD EPYC), summing to 4.5 min.", "BoltzTraP2, band interpolation and Boltzmann transport (32 atoms, 10 bands, 440 irreducible k-points): 6 s on 4 vCPUs (AMD EPYC).", "Together these used 73 vCPU-minutes."]}}